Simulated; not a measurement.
{"formula": "FrTaTeO6", "space_group": "P312", "property": "effective masses", "method": {"name": "r²SCAN without spin–orbit coupling or phonons, as the bare bands' conductivity masses, averaged over each edge's carriers at 300 K", "program": "The DFT code and BoltzTraP2 26.3.1", "known_error": "In our tests against HSE06 with spin–orbit coupling, r²SCAN's mean masses were 8% off for the electrons of 12 semiconductors and 13% off for the holes of nine, which were mostly too light."}, "notes": ["A carrier's mass is the harmonic mean over directions.", "The distance to the next band is the least at one k-point, among the states within 0.1 eV of the edge.", "Spin–orbit coupling on its heavy atoms can change the masses markedly.", "The remaining notes are on the crystal's structure and ground state.", "Nearly all the compounds of Fr from which the hull is built are copies of like elements' compounds, so a missing competing phase is likelier than usual.", "The gap in r²SCAN is typically 20 to 30% too narrow, by our tests."], "values": {"electron_mass_mₑ": 0.7, "electron_masses_by_direction_mₑ": {"in the ab plane": 0.49, "along c": 4.7}, "electron_density_of_states_mass_mₑ": 0.94, "effective_density_of_conduction_states_at_300_K_per_cm3": 2.3e+19, "conduction_bottom_at": "Γ", "distance_to_the_next_conduction_band_eV": 2.52, "hole_mass_mₑ": 2.1, "hole_masses_by_direction_mₑ": {"in the ab plane": 3.8, "along c": 1.1}, "hole_density_of_states_mass_mₑ": 2.1, "effective_density_of_valence_states_at_300_K_per_cm3": 7.9e+19, "valence_top_at": "Γ", "distance_to_the_next_valence_band_eV": 0.35}, "structure": {"cell": {"a": 5.319, "c": 6.915}, "sites": [["Fr", "1a", 0, 0, 0], ["Ta", "1d", "1/3", "2/3", 0.5], ["Te", "1f", "2/3", "1/3", 0.5], ["O", "6l", 0.4008, 0.0085, 0.6591]], "relaxed_in": "r²SCAN", "starting_structure": "a guess, made by putting other elements into another crystal's structure, with its cell estimated from like compounds, by learned potentials and a fit to DFT's volumes"}, "ground_state": {"method": "r²SCAN", "program": "dft", "energy_above_hull_meV_per_atom": 24, "magnetic_order": "none"}, "run_times": {"this_property": ["r²SCAN single point with band energies, 3 runs (9 atoms, 81 k-points): from 9 s (bands at 50 k-points) to 38 s (bands at 115 k-points) on 4 vCPUs, summing to 63 s.", "r²SCAN single point with band energies, 2 runs (9 atoms, 81 k-points, bands at 320 k-points): 19 to 20 s each on 16 vCPUs (Intel Xeon).", "BoltzTraP2, band interpolation and Boltzmann transport (9 atoms, 4 bands, 268 irreducible k-points): 4 s on 4 vCPUs (AMD EPYC).", "Together these used 15 vCPU-minutes."]}}